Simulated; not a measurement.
{"material": "C2/m CuAl(11-2) on I-42d SiO₂(100)", "family": "metals on semiconductors and insulators", "design": {"substrate": "SiO2 I-42d", "film": "CuAl", "fit": 1}, "method": "One abrupt interface between two stoichiometric slabs in vacuum, at 0 K, with the film strained to the substrate. Indices are on the axes of each space group's standard setting. Each crystal was relaxed beforehand in r²SCAN+rVV10 in VASP. The learned potential PET-MAD ranked its faces and endings, and with D3 chose the arrangement, and but for magnetic metals and some other magnets set the film's thinning and inner displacements and each slab's far face, which DFT holds as they are. r²SCAN+rVV10 in our DFT code (PAW, 480 eV, dipole correction) relaxed up to 6 Å on each side of the interface, and the same atoms of each slab alone, for up to three pairs of endings. The values are those of the pair with the highest work of separation less the cost of its two cuts, which is the potential's less what the bare slabs gain in DFT. That pair's bare substrate is then looked up in a table, made once beforehand, of the slabs that this library's calculations relaxed for the same cut of that face. The lowest in the same cell and on the same k-mesh is taken, unless one on another mesh, or in a smaller cell that tiles this one, is clearly lower. Any with more paired anions is passed over. The table's slab is run as it stands, in this cell and on this k-mesh, and here it's 1.06 J/m² lower than the search's own. So the work of separation, the substrate's bare levels and the dipole are that slab's. The bare film is the search's own, and may not be its lowest. The field that carries the joined cell's band edges to the interface is still fitted with the search's own slab. Band edges are those of the unstrained bulk crystals in HSE06, plus any spin–orbit shift, lined up by the atoms' potentials in each slab's middle, and followed to the interface along any field there.", "check_against_measurements": {"summary": "The barriers were compared with published measurements on 249 pairs, whatever face was measured and with a pair's two barriers related by its measured gap, and were 0.45 eV off for electrons and 0.53 for holes (root mean square), with the largest misses on wide gaps. Their differences between two substrates under one metal beat predicting none, though for electrons only narrowly without the gaps of over 5 eV, but those between two metals on one substrate didn't: they were 0.44 eV off against 0.38, though 70% of those measured at 0.2 eV or more had the right sign. The works were compared with those of 62 pairs, mostly from liquid drops on ceramics or glass and then raised by 28% (the median by which the solid metals' calculated surface energies exceed their liquids' measured surface tensions), and were 0.76 J/m² too high on average, most of all on nitrides, SiC and diamond, and their differences were worse than predicting none (1.04 against 0.54 J/m²). The dipole is unchecked. Where two metals' barriers were calculated to differ by 0.65 eV or more, the measured difference was typically a third of that, so a ranking of metals is the calculation's, and may not hold in real contacts. The 25 electron barriers that were calculated at 0.6 eV or less, with 1.5 eV or more for holes, were 0.5 eV too low on average. About a fifth of the library was added after this comparison: most of its magnets, ordered alloys and semimetals, every crystal of over 24 atoms, and those with Pr, Nd or a noble gas. Eleven electron barriers with those metals, seven of them Cr's, were then 0.77 eV off, or 0.43 without Cr on BN, which was 2.2 eV too low. Three more were stopped unfinished.", "properties": {"electron barrier": {"bar": "missed, with an error in a change of substrate of 0.63 eV, against a bar of 0.40 and 1.31 for predicting no change", "least_change_taken_as_resolved": "0.65 eV"}, "hole barrier": {"bar": "missed, with an error in a change of substrate of 0.80 eV, against a bar of 0.40 and 1.71 for predicting no change", "least_change_taken_as_resolved": "0.8 eV"}}, "failed": {"a barrier's change between two metals on one substrate": "an error of 0.44 eV, against a bar of 0.40 and 0.38 for predicting no change", "work of separation": "an error in a change of 1.04 J/m², against a bar of 0.45 and 0.54 for predicting no change"}}, "known_limit": "Against measurements of liquid metals on crystals with a gap, this method's works of separation did worse than predicting no change. They are those of ideal, clean faces, and can be many times the measured ones, above all on diamond, SiC and nitrides. Our DFT code often warns that a k-mesh, which is shifted off Γ, lacks the crystal's symmetry. For 107 bulk crystals with that warning, the HSE06 gaps were within 0.1 eV of VASP's. Its effect on the slabs is untested.", "warnings": ["Nothing tests how far the two crystals would react in time, or whether this interface could be grown. Other faces, endings or oxygen contents can give very different values."], "caution": "Some of these results are doubtful; see the notes after them.", "substrate": {"formula": "SiO2", "space_group": "I-42d", "lattice_lengths_A": [4.886, 4.886, 7.298], "face": "(100)", "cells_in_the_ending": 1, "outer_planes_before_relaxing": "O, O at 0.7 Å, Si₂ at 1.2 Å, O at 1.7 Å (the cut goes through a plane of O₂, and leaves it partly filled, with O)", "on_the_relaxed_bare_face": "each element's outermost atom lies at a depth of 0.0 Å for O and 1.2 Å for Si", "hse06_gap_eV": 7.83, "r2scan_rvv10_gap_without_spin_orbit_coupling_eV": 6.53, "spin_orbit_coupling_included": false, "bare_ionisation_energy_eV": 9.82, "bare_electron_affinity_eV": 1.99}, "film": {"formula": "CuAl", "space_group": "C2/m", "lattice_lengths_A": [11.932, 4.062, 6.834], "face": "(11-2)", "cells_in_the_ending": 1, "outer_planes_before_relaxing": "CuAl, CuAl₂ at 0.6 Å, CuAl at 0.9 Å, CuAl at 1.4 Å", "on_the_relaxed_bare_face": "each element's outermost atom lies at a depth of 0.0 Å for Cu and 0.2 Å for Al", "note": "The lattice lengths are the unstrained crystal's, and the bare levels the strained film's.", "bare_work_function_eV": 4.4}, "fit": "2 cells of CuAl(11-2) on 3 of SiO₂(100), with [132] along [011], in 107.0 Å² and 244 atoms; the film is strained by +3.8% and −4.2% in the plane and +0.4% along its normal", "values": {"electron_barrier_eV": 3.06, "hole_barrier_eV": 4.77, "work_of_separation_J_per_m2": 1.04, "shortest_distance_across_A": 1.73, "interface_dipole_eV": -0.65}, "standard_errors": {"electron_barrier_eV": 0.1, "hole_barrier_eV": 0.1, "work_of_separation_J_per_m2": 0.01, "shortest_distance_across_A": 0.01, "interface_dipole_eV": 0.12}, "definitions": {"electron_barrier_eV": "The substrate's conduction edge less the Fermi level.", "hole_barrier_eV": "The Fermi level less the substrate's valence edge.", "work_of_separation_J_per_m2": "The energy to part the interface into two relaxed slabs, with the film still strained.", "shortest_distance_across_A": "The shortest distance between an atom of the substrate and one of the film.", "interface_dipole_eV": "How far joining raises the film's levels against the substrate's, from where a common vacuum level puts them.", "standard_errors": "Rough allowances for tied endings or joined cells, a field in a slab, charge in r²SCAN's bands or a semimetal's gap on the k-mesh. They aren't statistical, and leave out the method's own error."}, "search": ["the learned potential PET-MAD, with D3's dispersion, relaxed 48 placings of 3 pairs of endings, and has a work of separation of 2.18 J/m² for this one, against its own bare slabs", "SiO₂ ends, before relaxing and in one cell of its face, in O, O at 0.7 Å, Si₂ at 1.2 Å, O at 1.7 Å (the cut goes through a plane of O₂, and leaves it partly filled, with O)", "CuAl ends, before relaxing and in one cell of its face, in CuAl, CuAl₂ at 0.6 Å, CuAl at 0.9 Å, CuAl at 1.4 Å"], "other_endings": ["with CuAl ending in Cu, CuAl at 0.6 Å, CuAl₂ at 1.1 Å, CuAl at 1.5 Å, the search's own cells rank 0.03 J/m² behind in the same DFT, and that pair was taken no further", "with CuAl ending in Cu, Cu at 0.6 Å, CuAl at 1.1 Å, CuAl₂ at 1.7 Å, the search's own cells rank 0.16 J/m² behind in the same DFT, and that pair was taken no further", "another pair of endings ties with the first, in this ranking or in the potential's alone, so its values could have come first"], "bonding": "shortest distance across 1.73 Å (Al–O, the film's atom first); contacts within 1.17 times their covalent radii and 0.7 Å of both atoms' shortest: Al–O 5.6 per nm² at 1.73–2.01 Å, Cu–O 0.9 per nm² at 2.27 Å, Cu–Si 0.9 per nm² at 2.28 Å, Al–Si 1.9 per nm² at 2.48–2.68 Å", "structure": {"cell_A": [[4.886, 7.298, 0.0], [-9.771, 7.298, 0.0], [0.0, 0.0, 46.08]], "symbols": "O O Si Si O O O O Si Si O O O O Si Si O O O O Si Si O O O O Si Si O O O O Si Si O O O O Si Si O O O O Si Si O O O O Si Si O O O O Si Si O O O O Si Si O O O O Si Si O O O O Si Si O O O O Si Si O O O O Si Si O O O O Si Si O O O O Si Si O O O O Si Si O O O O Si Si O O O O Si Si O O O O Si Si O O O O Si Si O O O O Si Si O O O O Si Si O O Cu Cu Al Al Cu Al Cu Al Al Cu Cu Cu Al Al Cu Al Cu Al Al Cu Cu Cu Al Al Cu Al Cu Al Al Cu Cu Cu Al Al Cu Al Cu Al Al Cu Cu Cu Al Al Cu Al Cu Al Al Cu Cu Cu Al Al Cu Al Cu Al Al Cu Cu Cu Al Al Cu Al Cu Al Al Cu Cu Cu Al Al Cu Al Cu Al Al Cu Cu Cu Al Al Cu Al Cu Al Al Cu Cu Cu Al Al Cu Al Cu Al Al Cu", "substrate_atoms": 144, "positions_from_the_learned_potential_A": [[-0.8, 8.05, 6.98], [-3.82, 10.04, 7.65], [-5.05, 8.93, 8.03], [-2.72, 10.58, 8.61], [-1.26, 10.05, 8.76], [-3.02, 11.89, 9.43], [-4.34, 8.31, 9.41], [-6.03, 6.36, 10.09], [-7.28, 5.53, 10.64], [-4.84, 7.34, 10.6], [-8.48, 6.47, 11.13], [-0.53, 8.21, 11.84], [-1.92, 11.85, 11.83], [-3.66, 10.03, 12.54], [-0.0, 9.12, 13.06], [-2.44, 10.95, 13.06], [-1.22, 10.03, 13.59], [-2.97, 11.86, 14.29], [-4.36, 8.21, 14.29], [-6.11, 6.39, 14.98], [-2.44, 12.77, 15.51], [-4.89, 7.3, 15.51], [-3.66, 13.68, 16.03], [-0.53, 8.21, 16.73], [-1.92, 11.86, 16.73], [-3.66, 10.03, 17.42], [-0.0, 9.12, 17.95], [-2.44, 10.95, 17.95], [-1.22, 10.03, 18.48], [-2.97, 11.86, 19.17], [-4.36, 8.21, 19.17], [-6.11, 6.39, 19.87], [-2.44, 12.77, 20.39], [-4.89, 7.3, 20.39], [-8.55, 6.39, 20.92], [-0.51, 8.15, 21.68], [-1.93, 11.9, 21.66], [-3.79, 10.2, 22.38], [-0.06, 9.11, 22.89], [-2.48, 10.99, 22.86], [-1.34, 9.98, 23.36], [-2.85, 11.9, 24.18], [-4.36, 8.29, 24.08], [-5.78, 6.24, 24.88], [-7.14, 5.52, 25.32], [-4.77, 7.44, 25.39], [-8.36, 6.54, 25.88], [-2.1, 12.13, 26.82], [-5.68, 8.05, 6.98], [1.07, 2.74, 7.65], [-0.17, 1.63, 8.03], [2.17, 3.28, 8.61], [-6.15, 10.05, 8.76], [1.86, 4.59, 9.43], [0.54, 1.02, 9.41], [3.74, 6.36, 10.09], [2.49, 5.53, 10.64], [-9.73, 7.34, 10.6], [1.29, 6.47, 11.13], [-5.41, 8.21, 11.84], [2.97, 4.55, 11.83], [1.22, 2.74, 12.54], [-4.89, 9.12, 13.06], [-7.33, 10.95, 13.06], [-6.11, 10.03, 13.59], [1.92, 4.56, 14.29], [0.53, 0.91, 14.29], [3.66, 6.39, 14.98], [2.44, 5.47, 15.51], [0.0, 0.0, 15.51], [1.22, 6.39, 16.03], [-5.41, 8.21, 16.73], [2.97, 4.56, 16.73], [1.22, 2.74, 17.42], [-4.89, 9.12, 17.95], [-7.33, 10.95, 17.95], [-6.11, 10.03, 18.48], [1.92, 4.56, 19.17], [0.53, 0.91, 19.17], [3.66, 6.39, 19.87], [2.44, 5.47, 20.39], [0.0, 0.0, 20.39], [1.23, 6.38, 20.93], [-5.39, 8.22, 21.63], [-6.76, 11.73, 21.48], [1.13, 2.72, 22.31], [-4.94, 9.17, 22.84], [2.4, 3.61, 22.72], [-6.23, 9.98, 23.37], [1.93, 4.73, 23.77], [0.43, 1.04, 24.23], [3.97, 6.19, 24.81], [2.59, 5.37, 25.07], [-0.04, 0.1, 25.48], [1.53, 6.46, 25.59], [-6.93, 11.47, 26.1], [-0.8, 0.76, 6.98], [1.07, 10.04, 7.65], [-0.17, 8.93, 8.03], [-2.72, 3.28, 8.61], [-1.26, 2.75, 8.76], [-3.02, 4.59, 9.43], [0.54, 8.31, 9.41], [-1.14, 6.36, 10.09], [-2.4, 5.53, 10.64], [0.04, 7.34, 10.6], [-3.59, 6.47, 11.13], [-0.53, 0.91, 11.84], [-1.92, 4.55, 11.83], [1.22, 10.03, 12.54], [-0.0, 1.82, 13.06], [-2.44, 3.65, 13.06], [-1.22, 2.74, 13.59], [-2.97, 4.56, 14.29], [0.53, 8.21, 14.29], [-1.22, 6.39, 14.98], [-2.44, 5.47, 15.51], [-0.0, 7.3, 15.51], [-3.66, 6.39, 16.03], [-0.53, 0.91, 16.73], [-1.92, 4.56, 16.73], [1.22, 10.03, 17.42], [-0.0, 1.82, 17.95], [-2.44, 3.65, 17.95], [-1.22, 2.74, 18.48], [-2.97, 4.56, 19.17], [0.53, 8.21, 19.17], [-1.22, 6.39, 19.87], [-2.44, 5.47, 20.39], [-0.0, 7.3, 20.39], [-3.66, 6.38, 20.93], [-0.53, 0.84, 21.69], [-1.92, 4.52, 21.59], [1.12, 10.07, 22.34], [-0.08, 1.81, 22.89], [-2.51, 3.65, 22.79], [-1.33, 2.72, 23.37], [-3.03, 4.67, 23.96], [0.45, 8.38, 24.24], [-0.94, 6.23, 24.55], [-2.25, 5.48, 25.09], [0.13, 7.23, 25.34], [-3.24, 6.69, 25.75], [-1.9, 4.5, 26.34], [-4.12, 8.76, 39.1], [3.1, 5.1, 38.71], [4.0, 7.5, 38.46], [1.72, 2.97, 38.53], [-8.27, 7.66, 38.28], [-4.38, 12.52, 38.34], [-5.59, 10.29, 37.96], [-5.86, 7.67, 37.92], [-3.13, 10.26, 37.42], [-7.17, 5.57, 37.4], [0.09, 1.94, 36.92], [-7.33, 9.18, 36.34], [-6.47, 11.81, 36.25], [-8.76, 7.07, 35.94], [-4.02, 11.81, 35.77], [-5.12, 9.38, 35.65], [-6.22, 7.02, 35.45], [3.4, 8.07, 35.34], [1.14, 3.35, 34.95], [1.95, 5.98, 34.87], [-5.44, 13.28, 34.34], [-7.95, 5.97, 33.83], [-7.12, 8.58, 33.79], [-4.51, 11.16, 33.42], [-4.63, 8.58, 33.27], [-5.76, 6.18, 33.11], [2.89, 7.43, 32.95], [2.77, 4.84, 32.8], [-9.28, 7.44, 32.45], [1.33, 2.76, 32.41], [-6.07, 10.05, 31.87], [-3.7, 10.01, 31.35], [-2.88, 12.71, 31.27], [-5.14, 7.93, 30.88], [-0.4, 1.68, 30.79], [3.37, 6.69, 30.54], [2.32, 4.22, 30.32], [-7.63, 8.91, 30.37], [-4.99, 11.53, 30.03], [-9.06, 6.9, 29.82], [-6.7, 6.79, 29.31], [0.55, 3.07, 28.85], [-3.47, 9.42, 28.82], [-0.77, 0.98, 27.92], [-5.95, 13.0, 28.37], [-7.27, 10.73, 27.62], [-8.01, 8.42, 28.02], [-3.53, 13.11, 27.69], [-5.57, 8.4, 27.52], [-4.86, 10.89, 27.67], [0.76, 5.11, 39.1], [-1.78, 8.75, 38.71], [-0.88, 11.15, 38.46], [-3.16, 6.61, 38.53], [-3.38, 4.02, 38.28], [0.51, 8.87, 38.34], [-0.7, 6.65, 37.96], [-0.97, 4.02, 37.92], [1.76, 6.61, 37.42], [-2.29, 1.92, 37.4], [-4.8, 5.59, 36.92], [-2.44, 5.54, 36.34], [-1.59, 8.16, 36.25], [-3.87, 3.42, 35.94], [0.86, 8.16, 35.77], [-0.23, 5.73, 35.65], [-1.34, 3.37, 35.45], [-1.49, 11.72, 35.34], [-3.75, 7.0, 34.95], [-2.94, 9.62, 34.87], [-0.55, 9.63, 34.34], [-3.07, 2.32, 33.83], [-2.23, 4.93, 33.79], [0.37, 7.51, 33.42], [0.26, 4.93, 33.27], [-0.87, 2.53, 33.11], [-2.0, 11.07, 32.95], [-2.12, 8.49, 32.8], [-4.39, 3.77, 32.43], [-3.56, 6.37, 32.38], [-1.2, 6.34, 31.86], [1.21, 6.34, 31.37], [2.0, 9.0, 31.28], [-0.21, 4.26, 30.87], [-5.31, 5.3, 30.78], [-1.54, 10.3, 30.55], [-2.64, 7.82, 30.48], [-2.72, 5.22, 30.23], [-0.2, 7.83, 30.07], [-4.2, 3.15, 29.87], [-1.81, 3.03, 29.29], [-4.32, 6.66, 28.9], [1.38, 5.9, 28.8], [-5.79, 4.65, 28.23], [-1.08, 9.38, 28.3], [-2.55, 7.26, 27.49], [-3.39, 4.48, 27.94], [1.46, 8.92, 28.04], [-0.86, 4.81, 27.76], [-0.22, 7.24, 27.64]], "relaxed_positions_A": [[-0.8, 8.05, 6.98], [-3.82, 10.04, 7.65], [-5.05, 8.93, 8.03], [-2.72, 10.58, 8.61], [-1.26, 10.05, 8.76], [-3.02, 11.89, 9.43], [-4.34, 8.31, 9.41], [-6.03, 6.36, 10.09], [-7.28, 5.53, 10.64], [-4.84, 7.34, 10.6], [-8.48, 6.47, 11.13], [-0.53, 8.21, 11.84], [-1.92, 11.85, 11.83], [-3.66, 10.03, 12.54], [0.0, 9.12, 13.06], [-2.44, 10.95, 13.06], [-1.22, 10.03, 13.59], [-2.97, 11.86, 14.29], [-4.36, 8.21, 14.29], [-6.11, 6.39, 14.98], [-2.44, 12.77, 15.51], [-4.89, 7.3, 15.51], [-3.66, 13.68, 16.03], [-0.53, 8.21, 16.73], [-1.92, 11.86, 16.73], [-3.66, 10.03, 17.42], [0.0, 9.12, 17.95], [-2.44, 10.95, 17.95], [-1.22, 10.03, 18.48], [-2.97, 11.86, 19.17], [-4.36, 8.21, 19.17], [-6.11, 6.39, 19.87], [-2.44, 12.77, 20.39], [-4.89, 7.3, 20.39], [-8.54, 6.39, 20.91], [-0.49, 8.17, 21.67], [-1.93, 11.89, 21.65], [-3.8, 10.22, 22.38], [-0.05, 9.13, 22.89], [-2.48, 11.0, 22.87], [-1.35, 9.98, 23.34], [-2.83, 11.92, 24.17], [-4.35, 8.29, 24.07], [-5.75, 6.24, 24.88], [-7.12, 5.54, 25.33], [-4.74, 7.45, 25.41], [-8.32, 6.58, 25.86], [-2.11, 12.14, 26.82], [-5.68, 8.05, 6.98], [1.07, 2.74, 7.65], [-0.17, 1.63, 8.03], [2.17, 3.28, 8.61], [-6.15, 10.05, 8.76], [1.86, 4.59, 9.43], [0.54, 1.02, 9.41], [3.74, 6.36, 10.09], [2.49, 5.53, 10.64], [-9.73, 7.34, 10.6], [1.29, 6.47, 11.13], [-5.41, 8.21, 11.84], [2.97, 4.55, 11.83], [1.22, 2.74, 12.54], [-4.89, 9.12, 13.06], [-7.33, 10.95, 13.06], [-6.11, 10.03, 13.59], [1.92, 4.56, 14.29], [0.53, 0.91, 14.29], [3.66, 6.39, 14.98], [2.44, 5.47, 15.51], [0.0, 0.0, 15.51], [1.22, 6.39, 16.03], [-5.41, 8.21, 16.73], [2.97, 4.56, 16.73], [1.22, 2.74, 17.42], [-4.89, 9.12, 17.95], [-7.33, 10.95, 17.95], [-6.11, 10.03, 18.48], [1.92, 4.56, 19.17], [0.53, 0.91, 19.17], [3.66, 6.39, 19.87], [2.44, 5.47, 20.39], [0.0, 0.0, 20.39], [1.22, 6.38, 20.92], [-5.37, 8.22, 21.62], [-6.76, 11.71, 21.46], [1.12, 2.7, 22.28], [-4.93, 9.16, 22.85], [2.39, 3.6, 22.7], [-6.24, 9.96, 23.35], [1.92, 4.73, 23.72], [0.4, 0.99, 24.19], [4.04, 6.06, 24.78], [2.61, 5.33, 25.05], [-0.05, 0.04, 25.45], [1.64, 6.52, 25.5], [-7.04, 11.41, 26.07], [-0.8, 0.76, 6.98], [1.07, 10.04, 7.65], [-0.17, 8.93, 8.03], [-2.72, 3.28, 8.61], [-1.26, 2.75, 8.76], [-3.02, 4.59, 9.43], [0.54, 8.31, 9.41], [-1.14, 6.36, 10.09], [-2.4, 5.53, 10.64], [0.04, 7.34, 10.6], [-3.59, 6.47, 11.13], [-0.53, 0.91, 11.84], [-1.92, 4.55, 11.83], [1.22, 10.03, 12.54], [0.0, 1.82, 13.06], [-2.44, 3.65, 13.06], [-1.22, 2.74, 13.59], [-2.97, 4.56, 14.29], [0.53, 8.21, 14.29], [-1.22, 6.39, 14.98], [-2.44, 5.47, 15.51], [0.0, 7.3, 15.51], [-3.66, 6.39, 16.03], [-0.53, 0.91, 16.73], [-1.92, 4.56, 16.73], [1.22, 10.03, 17.42], [0.0, 1.82, 17.95], [-2.44, 3.65, 17.95], [-1.22, 2.74, 18.48], [-2.97, 4.56, 19.17], [0.53, 8.21, 19.17], [-1.22, 6.39, 19.87], [-2.44, 5.47, 20.39], [0.0, 7.3, 20.39], [-3.67, 6.38, 20.92], [-0.55, 0.85, 21.66], [-1.91, 4.52, 21.57], [1.11, 10.12, 22.33], [-0.09, 1.81, 22.88], [-2.51, 3.68, 22.81], [-1.33, 2.72, 23.36], [-2.99, 4.72, 23.96], [0.48, 8.41, 24.23], [-0.89, 6.26, 24.55], [-2.2, 5.52, 25.11], [0.2, 7.24, 25.36], [-3.21, 6.71, 25.76], [-1.88, 4.51, 26.33], [-4.16, 8.75, 39.17], [3.07, 5.09, 38.78], [3.97, 7.49, 38.53], [1.69, 2.95, 38.6], [-8.3, 7.65, 38.35], [-4.41, 12.51, 38.41], [-5.62, 10.28, 38.04], [-5.89, 7.66, 37.99], [-3.16, 10.25, 37.49], [-7.21, 5.56, 37.47], [0.05, 1.93, 36.99], [-7.36, 9.17, 36.42], [-6.51, 11.8, 36.32], [-8.8, 7.06, 36.01], [-4.06, 11.79, 35.84], [-5.15, 9.37, 35.72], [-6.26, 7.01, 35.52], [3.36, 8.06, 35.41], [1.1, 3.34, 35.02], [1.91, 5.97, 34.94], [-5.47, 13.27, 34.41], [-7.99, 5.96, 33.9], [-7.15, 8.57, 33.86], [-4.55, 11.15, 33.49], [-4.67, 8.57, 33.34], [-5.8, 6.17, 33.18], [2.85, 7.42, 33.02], [2.73, 4.83, 32.87], [-9.3, 7.45, 32.48], [1.3, 2.75, 32.48], [-6.11, 10.03, 31.94], [-3.74, 10.01, 31.4], [-2.9, 12.7, 31.3], [-5.19, 7.91, 30.96], [-0.45, 1.7, 30.83], [3.35, 6.68, 30.57], [2.29, 4.24, 30.38], [-7.69, 8.95, 30.4], [-5.04, 11.49, 30.06], [-9.09, 6.92, 29.85], [-6.74, 6.81, 29.34], [0.52, 3.11, 28.85], [-3.52, 9.34, 28.9], [-0.77, 0.96, 27.86], [-5.92, 13.0, 28.38], [-7.23, 10.78, 27.67], [-8.01, 8.47, 28.05], [-3.52, 13.16, 27.69], [-5.59, 8.42, 27.53], [-4.8, 10.91, 27.68], [0.73, 5.1, 39.17], [-1.82, 8.74, 38.78], [-0.92, 11.14, 38.53], [-3.2, 6.6, 38.6], [-3.42, 4.01, 38.35], [0.47, 8.86, 38.41], [-0.74, 6.64, 38.04], [-1.01, 4.01, 37.99], [1.72, 6.6, 37.49], [-2.32, 1.91, 37.47], [-4.83, 5.58, 36.99], [-2.48, 5.53, 36.42], [-1.62, 8.15, 36.32], [-3.91, 3.41, 36.01], [0.83, 8.15, 35.84], [-0.27, 5.72, 35.72], [-1.37, 3.36, 35.52], [-1.52, 11.71, 35.41], [-3.78, 6.99, 35.02], [-2.97, 9.61, 34.94], [-0.59, 9.62, 34.41], [-3.1, 2.31, 33.9], [-2.27, 4.92, 33.86], [0.34, 7.5, 33.49], [0.22, 4.92, 33.34], [-0.91, 2.52, 33.18], [-2.04, 11.06, 33.02], [-2.15, 8.48, 32.87], [-4.41, 3.78, 32.48], [-3.59, 6.35, 32.46], [-1.22, 6.32, 31.89], [1.17, 6.37, 31.38], [1.97, 8.99, 31.32], [-0.24, 4.25, 30.91], [-5.35, 5.31, 30.81], [-1.57, 10.28, 30.59], [-2.69, 7.8, 30.58], [-2.76, 5.25, 30.23], [-0.26, 7.81, 30.02], [-4.22, 3.15, 29.91], [-1.84, 3.0, 29.28], [-4.37, 6.69, 28.94], [1.41, 5.94, 28.75], [-5.82, 4.67, 28.26], [-1.14, 9.42, 28.33], [-2.54, 7.21, 27.6], [-3.42, 4.47, 28.0], [1.42, 9.0, 27.97], [-0.9, 4.86, 27.79], [-0.22, 7.29, 27.59]], "largest_force_eV_per_A": 0.037}, "notes_on_the_results": {"warnings": ["Alone, the slab of SiO₂ has states deep in its gap, as a face that isn't fully reconstructed does. Its bare levels, the dipole and the work may therefore be far from a real surface's, and so may the line-up where the crystals hardly bond.", "Alone, the slab of SiO₂ has rearranged, moving an atom of O by 2.1 Å. Its bare levels are that slab's, and the work is measured against it.", "The method joins the film to the table's slab again only where under 0.5 J/m² of work is left, so this joined cell is the search's own, and may not be the lowest. A lower one would have a higher work, and could have another line-up and dipole.", "The comparison with measurements had each search's own bare slabs and joined cell, so it doesn't test a work that is found this way."]}, "run_times": ["structure search with the learned potential PET-MAD and D3 (244 atoms): 929 s on 16 vCPUs (AMD EPYC).", "r²SCAN+rVV10 potentials and edges of a bulk crystal in our DFT code (6 atoms): 6 s on 16 vCPUs (AMD EPYC).", "HSE06 band edges of a bulk crystal in our DFT code (6 atoms): 8 s on 16 vCPUs (AMD EPYC).", "r²SCAN+rVV10 relaxation of a slab in our DFT code, 7 runs (100 to 244 atoms): 115 to 745 s each on 16 vCPUs (Intel Xeon).", "r²SCAN+rVV10 single point of a slab in our DFT code, 3 runs (244 atoms): 347 to 408 s each on 60 vCPUs (AMD EPYC, Intel Xeon).", "r²SCAN+rVV10 single point of a slab in our DFT code, 4 runs (100 to 144 atoms): 103 to 219 s each on 16 vCPUs (Intel Xeon).", "r²SCAN+rVV10 single point of the table's slab in our DFT code (144 atoms): 237 s on 16 vCPUs (Intel Xeon).", "HSE06 band edges of SiO₂, at listed points and over the zone, in our DFT code (6 atoms): 9 s on 16 vCPUs (AMD EPYC)."]}